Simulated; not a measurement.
{"series": "The slip by 1/2[1 -1 1] on (1 1 0) in C11b MoSi2, by normal strain", "what_changes": "the normal strain", "about": "These values are gathered from the members' own records, and the series may have further members that aren't given here. A pair of members is compared in the methods that have both. The methods disagree on it if two put it in opposite orders, each by more than any stated margin, and it's otherwise too close to tell if one is within that margin. Signs are counted likewise. A percentage is null where the mean size is within the margin. Agreement between methods doesn't show that they're right.", "quantities": [{"quantity": "the highest energy on the straight path, in mJ/m²", "methods_and_checks": [{"for": ["−3% of normal strain", "+3% of normal strain"], "about": "r²SCAN relaxed a member in the DFT code, with plane waves and PAW, and any other functional is a single point on that structure, scaled to its own volume but for HSE06 and TASK. The strain lies along the normal, with the plane's lattice held. Every functional's energy is at r²SCAN's constant normal stress, and counts the work done against that, which is most of the strain's effect, so their agreement on it says little. The energy of slip hasn't been checked against measurements. The effect of strain or of carriers hasn't been checked against measurements."}, {"for": ["none"], "about": "r²SCAN relaxed a member in the DFT code, with plane waves and PAW, and any other functional is a single point on that structure, scaled to its own volume but for HSE06 and TASK. The energy of slip hasn't been checked against measurements."}], "members": [{"member": "−3% of normal strain", "r2SCAN": 2767.0, "PBEsol": 2608.0, "RPBE": 2440.0, "LDA": 2639.0}, {"member": "none", "r2SCAN": 2538.0, "PBEsol": 2384.0, "RPBE": 2209.0, "LDA": 2416.0}, {"member": "+3% of normal strain", "r2SCAN": 2151.0, "PBEsol": 2086.0, "RPBE": 1842.0, "LDA": 2111.0}], "agreement": {"margin": 5.0, "all methods": {"on_each_member's_sign": {"agree": 3, "disagree": 0}, "on_each_pair's_order": {"agree": 3, "disagree": 0}}, "PBEsol against r2SCAN": {"on_each_member's_sign": {"agree": 3, "disagree": 0}, "on_each_pair's_order": {"agree": 3, "disagree": 0}, "mean_difference": -126.0, "mean_absolute_difference_as_percent_of_the_mean_size": 5.1, "mean_absolute_difference_in_changes_between_members_as_percent_of_their_mean_size": 15.3}, "RPBE against r2SCAN": {"on_each_member's_sign": {"agree": 3, "disagree": 0}, "on_each_pair's_order": {"agree": 3, "disagree": 0}, "mean_difference": -322.0, "mean_absolute_difference_as_percent_of_the_mean_size": 12.9, "mean_absolute_difference_in_changes_between_members_as_percent_of_their_mean_size": 3.2}, "LDA against r2SCAN": {"on_each_member's_sign": {"agree": 3, "disagree": 0}, "on_each_pair's_order": {"agree": 3, "disagree": 0}, "mean_difference": -96.7, "mean_absolute_difference_as_percent_of_the_mean_size": 3.9, "mean_absolute_difference_in_changes_between_members_as_percent_of_their_mean_size": 14.3}}}, {"quantity": "the highest energy on the path that relaxes sideways, in mJ/m²", "methods_and_checks": [{"for": ["−3% of normal strain", "+3% of normal strain"], "about": "r²SCAN relaxed a member in the DFT code, with plane waves and PAW, and any other functional is a single point on that structure, scaled to its own volume but for HSE06 and TASK. The strain lies along the normal, with the plane's lattice held. Every functional's energy is at r²SCAN's constant normal stress, and counts the work done against that, which is most of the strain's effect, so their agreement on it says little. The energy of slip hasn't been checked against measurements. The effect of strain or of carriers hasn't been checked against measurements."}, {"for": ["none"], "about": "r²SCAN relaxed a member in the DFT code, with plane waves and PAW, and any other functional is a single point on that structure, scaled to its own volume but for HSE06 and TASK. The energy of slip hasn't been checked against measurements."}], "members": [{"member": "−3% of normal strain", "r2SCAN": 2356.0, "PBEsol": 2203.0, "RPBE": 2081.0, "LDA": 2250.0}, {"member": "none", "r2SCAN": 2238.0, "PBEsol": 2074.0, "RPBE": 1947.0, "LDA": 2118.0}, {"member": "+3% of normal strain", "r2SCAN": 1996.0, "PBEsol": 1865.0, "RPBE": 1680.0, "LDA": 1897.0}], "agreement": {"margin": 5.0, "all methods": {"on_each_member's_sign": {"agree": 3, "disagree": 0}, "on_each_pair's_order": {"agree": 3, "disagree": 0}}, "PBEsol against r2SCAN": {"on_each_member's_sign": {"agree": 3, "disagree": 0}, "on_each_pair's_order": {"agree": 3, "disagree": 0}, "mean_difference": -149.0, "mean_absolute_difference_as_percent_of_the_mean_size": 6.8, "mean_absolute_difference_in_changes_between_members_as_percent_of_their_mean_size": 9.2}, "RPBE against r2SCAN": {"on_each_member's_sign": {"agree": 3, "disagree": 0}, "on_each_pair's_order": {"agree": 3, "disagree": 0}, "mean_difference": -294.0, "mean_absolute_difference_as_percent_of_the_mean_size": 13.4, "mean_absolute_difference_in_changes_between_members_as_percent_of_their_mean_size": 11.4}, "LDA against r2SCAN": {"on_each_member's_sign": {"agree": 3, "disagree": 0}, "on_each_pair's_order": {"agree": 3, "disagree": 0}, "mean_difference": -108.0, "mean_absolute_difference_as_percent_of_the_mean_size": 4.9, "mean_absolute_difference_in_changes_between_members_as_percent_of_their_mean_size": 5.8}}}]}